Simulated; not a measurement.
{"material": "Fm-3m LaSe(100) on P4₂/mnm SnO₂(100)", "family": "metals on semiconductors and insulators", "design": {"substrate": "SnO2", "film": "LaSe", "fit": 1}, "method": "One abrupt interface between two stoichiometric slabs in vacuum, at 0 K, with the film strained to the substrate. Indices are on the axes of each space group's standard setting. Each crystal was relaxed beforehand in r²SCAN+rVV10 in VASP. The learned potential PET-MAD ranked its faces and endings, and with D3 chose the arrangement, and but for magnetic metals and some other magnets set the film's thinning and inner displacements and each slab's far face, which DFT holds as they are. r²SCAN+rVV10 in our DFT code (PAW, 480 eV, dipole correction) relaxed up to 6 Å on each side of the interface, and the same atoms of each slab alone, for up to three pairs of endings. The values are those of the pair with the highest work of separation less the cost of its two cuts, which is the potential's less what the bare slabs gain in DFT. Band edges are those of the unstrained bulk crystals in HSE06, plus any spin–orbit shift from r²SCAN in VASP, lined up by the atoms' potentials in each slab's middle, and followed to the interface along any field there.", "check_against_measurements": {"summary": "The barriers were compared with published measurements on 249 pairs, whatever face was measured and with a pair's two barriers related by its measured gap, and were 0.45 eV off for electrons and 0.53 for holes (root mean square), with the largest misses on wide gaps. Their differences between two substrates under one metal beat predicting none, though for electrons only narrowly without the gaps of over 5 eV, but those between two metals on one substrate didn't: they were 0.44 eV off against 0.38, though 70% of those measured at 0.2 eV or more had the right sign. The works were compared with those of 62 pairs, mostly from liquid drops on ceramics or glass and then raised by 28% (the median by which the solid metals' calculated surface energies exceed their liquids' measured surface tensions), and were 0.76 J/m² too high on average, most of all on nitrides, SiC and diamond, and their differences were worse than predicting none (1.04 against 0.54 J/m²). The dipole is unchecked. Where two metals' barriers were calculated to differ by 0.65 eV or more, the measured difference was typically a third of that, so a ranking of metals is the calculation's, and may not hold in real contacts. The 25 electron barriers that were calculated at 0.6 eV or less, with 1.5 eV or more for holes, were 0.5 eV too low on average. About a fifth of the library was added after this comparison: most of its magnets, ordered alloys and semimetals, every crystal of over 24 atoms, and those with Pr, Nd or a noble gas. Eleven electron barriers with those metals, seven of them Cr's, were then 0.77 eV off, or 0.43 without Cr on BN, which was 2.2 eV too low. Three more were stopped unfinished.", "properties": {"electron barrier": {"bar": "missed, with an error in a change of substrate of 0.63 eV, against a bar of 0.40 and 1.31 for predicting no change", "least_change_taken_as_resolved": "0.65 eV"}, "hole barrier": {"bar": "missed, with an error in a change of substrate of 0.80 eV, against a bar of 0.40 and 1.71 for predicting no change", "least_change_taken_as_resolved": "0.8 eV"}}, "failed": {"a barrier's change between two metals on one substrate": "an error of 0.44 eV, against a bar of 0.40 and 0.38 for predicting no change", "work of separation": "an error in a change of 1.04 J/m², against a bar of 0.45 and 0.54 for predicting no change"}}, "known_limit": "Against measurements of liquid metals on crystals with a gap, this method's works of separation did worse than predicting no change. They are those of ideal, clean faces, and can be many times the measured ones, above all on diamond, SiC and nitrides.", "warnings": ["Nothing tests how far the two crystals would react in time, or whether this interface could be grown. Other faces, endings or oxygen contents can give very different values."], "caution": "Some of these results are doubtful; see the notes after them.", "substrate": {"formula": "SnO2", "space_group": "P4_2/mnm", "lattice_lengths_A": [4.752, 4.752, 3.205], "face": "(100)", "cells_in_the_ending": 1, "outer_planes_before_relaxing": "O, Sn at 0.9 Å, O at 1.8 Å, O at 2.4 Å", "on_the_relaxed_bare_face": "each element's outermost atom lies at a depth of 0.0 Å for O and 1.0 Å for Sn", "hse06_gap_eV": 2.85, "r2scan_rvv10_gap_without_spin_orbit_coupling_eV": 1.75, "spin_orbit_coupling_included": true, "bare_ionisation_energy_eV": 9.28, "bare_electron_affinity_eV": 6.43}, "film": {"formula": "LaSe", "space_group": "Fm-3m", "lattice_lengths_A": [6.083, 6.083, 6.083], "face": "(100)", "cells_in_the_ending": 1, "outer_planes_before_relaxing": "LaSe, LaSe at 3.0 Å", "on_the_relaxed_bare_face": "each element's outermost atom lies at a depth of 0.0 Å for Se and 0.3 Å for La", "note": "The lattice lengths are the unstrained crystal's, and the bare levels the strained film's.", "bare_work_function_eV": 2.36}, "fit": "5 cells of LaSe(100) on 6 of SnO₂(100), with [031] along [010], in 91.4 Å² and 184 atoms; the film is strained by +0.0% and −1.2% in the plane and +0.4% along its normal", "values": {"electron_barrier_eV": -0.78, "hole_barrier_eV": 3.63, "work_of_separation_J_per_m2": 2.42, "shortest_distance_across_A": 2.08, "interface_dipole_eV": -3.29}, "standard_errors": {"electron_barrier_eV": 0.78, "hole_barrier_eV": 0.78, "interface_dipole_eV": 0.78}, "definitions": {"electron_barrier_eV": "The substrate's conduction edge less the Fermi level.", "hole_barrier_eV": "The Fermi level less the substrate's valence edge.", "work_of_separation_J_per_m2": "The energy to part the interface into two relaxed slabs, with the film still strained.", "shortest_distance_across_A": "The shortest distance between an atom of the substrate and one of the film.", "interface_dipole_eV": "How far joining raises the film's levels against the substrate's, from where a common vacuum level puts them.", "standard_errors": "Rough allowances for tied endings, a field in a slab, charge in r²SCAN's bands or a semimetal's gap on the k-mesh. They aren't statistical, and leave out the method's own error."}, "search": ["the learned potential PET-MAD, with D3's dispersion, relaxed 32 placings, and has a work of separation of 2.45 J/m² for this one", "SnO₂ ends, before relaxing and in one cell of its face, in O, Sn at 0.9 Å, O at 1.8 Å, O at 2.4 Å", "LaSe ends, before relaxing and in one cell of its face, in LaSe, LaSe at 3.0 Å"], "other_endings": [], "bonding": "shortest distance across 2.08 Å (La–O, the film's atom first); contacts within 1.17 times their covalent radii and 0.7 Å of both atoms' shortest: La–O 9.8 per nm² at 2.08–2.59 Å", "structure": {"cell_A": [[0.0, 9.504, 0.0], [-9.614, 0.0, 0.0], [0.0, 0.0, 44.8]], "symbols": "O Sn O O Sn O O Sn O O Sn O O Sn O O Sn O O Sn O O Sn O O Sn O O Sn O O Sn O O Sn O O Sn O O Sn O O Sn O O Sn O O Sn O O Sn O O Sn O O Sn O O Sn O O Sn O O Sn O O Sn O O Sn O O Sn O O Sn O O Sn O O Sn O O Sn O O Sn O O Sn O O Sn O O Sn O O Sn O O Sn O O Sn O O Sn O O Sn O O Sn O O Sn O O Sn O O Sn O O Sn O O Sn O O Sn O O Sn O O Sn O La Se La Se La Se La Se La Se La Se La Se La Se La Se La Se La Se La Se La Se La Se La Se La Se La Se La Se La Se La Se", "substrate_atoms": 144, "positions_from_the_learned_potential_A": [[-6.41, 1.73, 7.0], [-4.81, 2.32, 8.04], [-6.41, 3.43, 8.9], [-4.81, 0.97, 9.56], [-6.41, 0.01, 10.44], [-4.81, 3.82, 11.35], [-6.41, 1.45, 11.9], [-4.81, 2.38, 12.81], [-6.41, 3.3, 13.74], [-4.81, 0.92, 14.26], [-6.41, 0.0, 15.19], [-4.81, 3.83, 16.11], [-6.41, 1.45, 16.64], [-4.81, 2.38, 17.56], [-6.41, 3.3, 18.49], [-4.81, 0.92, 19.02], [-6.41, 0.0, 19.94], [-4.82, 3.85, 20.91], [-6.44, 1.45, 21.44], [-4.8, 2.35, 22.27], [-6.41, 3.22, 23.37], [-4.78, 0.92, 23.74], [-6.43, 0.2, 24.61], [-5.65, 5.07, 26.4], [-6.41, 6.48, 7.0], [-4.81, 7.07, 8.04], [-6.41, 8.18, 8.9], [-4.81, 5.72, 9.56], [-6.41, 4.76, 10.44], [-4.81, 8.57, 11.35], [-6.41, 6.2, 11.9], [-4.81, 7.13, 12.81], [-6.41, 8.05, 13.74], [-4.81, 5.68, 14.26], [-6.41, 4.75, 15.19], [-4.81, 8.58, 16.11], [-6.41, 6.2, 16.64], [-4.81, 7.13, 17.56], [-6.41, 8.05, 18.49], [-4.81, 5.68, 19.02], [-6.41, 4.75, 19.94], [-4.81, 8.62, 20.94], [-6.38, 6.2, 21.47], [-4.79, 7.15, 22.37], [-6.4, 8.06, 23.39], [-4.85, 5.64, 23.84], [-6.5, 4.73, 24.68], [-5.78, 0.81, 26.43], [-3.21, 1.73, 7.0], [-1.6, 2.32, 8.04], [-3.2, 3.43, 8.9], [-1.6, 0.97, 9.56], [-3.21, 0.01, 10.44], [-1.6, 3.82, 11.35], [-3.2, 1.45, 11.9], [-1.6, 2.38, 12.81], [-3.2, 3.3, 13.74], [-1.6, 0.92, 14.26], [-3.2, 0.0, 15.19], [-1.6, 3.83, 16.11], [-3.2, 1.45, 16.64], [-1.6, 2.38, 17.56], [-3.2, 3.3, 18.49], [-1.6, 0.92, 19.02], [-3.2, 0.0, 19.94], [-1.6, 3.85, 20.91], [-3.18, 1.42, 21.43], [-1.61, 2.37, 22.32], [-3.22, 3.25, 23.25], [-1.52, 0.99, 23.95], [-3.14, 9.46, 24.85], [-0.64, 5.38, 26.42], [-3.21, 6.48, 7.0], [-1.6, 7.07, 8.04], [-3.2, 8.18, 8.9], [-1.6, 5.72, 9.56], [-3.21, 4.76, 10.44], [-1.6, 8.57, 11.35], [-3.2, 6.2, 11.9], [-1.6, 7.13, 12.81], [-3.2, 8.05, 13.74], [-1.6, 5.68, 14.26], [-3.2, 4.75, 15.19], [-1.6, 8.58, 16.11], [-3.2, 6.2, 16.64], [-1.6, 7.13, 17.56], [-3.2, 8.05, 18.49], [-1.6, 5.68, 19.02], [-3.2, 4.75, 19.94], [-1.6, 8.6, 20.91], [-3.23, 6.2, 21.43], [-1.62, 7.11, 22.28], [-3.18, 8.03, 23.35], [-1.68, 5.68, 23.8], [-3.25, 4.64, 24.78], [-1.26, 8.35, 25.72], [-0.0, 1.73, 7.0], [-8.01, 2.32, 8.04], [-9.61, 3.43, 8.9], [-8.01, 0.97, 9.56], [-0.0, 0.01, 10.44], [-8.01, 3.82, 11.35], [-9.61, 1.45, 11.9], [-8.01, 2.38, 12.81], [0.0, 3.3, 13.74], [-8.01, 0.92, 14.26], [0.0, 0.0, 15.19], [-8.01, 3.83, 16.11], [0.0, 1.45, 16.64], [-8.01, 2.38, 17.56], [0.0, 3.3, 18.49], [-8.01, 0.92, 19.02], [0.0, 0.0, 19.94], [-8.0, 3.89, 20.93], [-0.01, 1.44, 21.46], [-8.04, 2.41, 22.29], [-0.04, 3.33, 23.29], [-8.09, 1.06, 23.85], [-9.57, 9.38, 24.61], [-8.16, 3.9, 25.67], [-0.0, 6.48, 7.0], [-8.01, 7.07, 8.04], [-9.61, 8.18, 8.9], [-8.01, 5.72, 9.56], [-0.0, 4.76, 10.44], [-8.01, 8.57, 11.35], [-9.61, 6.2, 11.9], [-8.01, 7.13, 12.81], [0.0, 8.05, 13.74], [-8.01, 5.68, 14.26], [0.0, 4.75, 15.19], [-8.01, 8.58, 16.11], [0.0, 6.2, 16.64], [-8.01, 7.13, 17.56], [0.0, 8.05, 18.49], [-8.01, 5.68, 19.02], [0.0, 4.75, 19.94], [-8.01, 8.62, 20.91], [-9.6, 6.15, 21.47], [-7.98, 7.15, 22.26], [-9.59, 7.98, 23.22], [-7.98, 5.87, 23.9], [-9.61, 4.91, 24.57], [-7.99, 8.91, 25.81], [-6.4, 2.69, 37.49], [-9.28, 3.64, 37.8], [-9.28, 3.63, 34.64], [-6.4, 2.69, 34.59], [-6.4, 2.68, 31.66], [-9.28, 3.64, 31.48], [-9.2, 3.81, 27.78], [-6.48, 2.73, 28.74], [-2.55, 4.59, 37.49], [-5.43, 5.54, 37.8], [-5.43, 5.53, 34.64], [-2.55, 4.59, 34.59], [-2.54, 4.57, 31.58], [-5.43, 5.54, 31.57], [-5.38, 5.54, 28.44], [-2.61, 4.37, 28.62], [-4.47, 8.39, 37.49], [-7.36, 9.34, 37.8], [-7.36, 9.34, 34.64], [-4.47, 8.39, 34.59], [-4.45, 8.4, 31.6], [-7.36, 9.34, 31.46], [-7.32, 9.41, 27.98], [-4.32, 8.35, 28.58], [-0.63, 0.79, 37.49], [-3.51, 1.74, 37.8], [-3.51, 1.73, 34.64], [-0.63, 0.78, 34.59], [-0.64, 0.79, 31.48], [-3.52, 1.73, 31.48], [-3.9, 1.65, 27.62], [-0.67, 0.88, 28.37], [-8.32, 6.49, 37.49], [-1.59, 7.44, 37.8], [-1.59, 7.44, 34.64], [-8.32, 6.49, 34.59], [-8.33, 6.5, 31.63], [-1.58, 7.44, 31.48], [-1.41, 7.26, 27.59], [-8.25, 6.59, 28.67]], "relaxed_positions_A": [[-6.41, 1.73, 7.0], [-4.81, 2.32, 8.04], [-6.41, 3.43, 8.9], [-4.81, 0.97, 9.56], [-6.41, 0.01, 10.44], [-4.81, 3.82, 11.35], [-6.41, 1.45, 11.9], [-4.81, 2.38, 12.81], [-6.41, 3.3, 13.74], [-4.81, 0.92, 14.26], [-6.41, 0.0, 15.19], [-4.81, 3.83, 16.11], [-6.41, 1.45, 16.64], [-4.81, 2.38, 17.56], [-6.41, 3.3, 18.49], [-4.81, 0.92, 19.02], [-6.41, 0.0, 19.94], [-4.81, 3.82, 20.88], [-6.45, 1.46, 21.4], [-4.82, 2.35, 22.28], [-6.42, 3.27, 23.35], [-4.85, 0.93, 23.7], [-6.3, -0.09, 24.7], [-5.6, 5.11, 26.43], [-6.41, 6.48, 7.0], [-4.81, 7.07, 8.04], [-6.41, 8.18, 8.9], [-4.81, 5.72, 9.56], [-6.41, 4.76, 10.44], [-4.81, 8.57, 11.35], [-6.41, 6.2, 11.9], [-4.81, 7.13, 12.81], [-6.41, 8.05, 13.74], [-4.81, 5.68, 14.26], [-6.41, 4.75, 15.19], [-4.81, 8.58, 16.11], [-6.41, 6.2, 16.64], [-4.81, 7.13, 17.56], [-6.41, 8.05, 18.49], [-4.81, 5.68, 19.02], [-6.41, 4.75, 19.94], [-4.8, 8.57, 20.87], [-6.39, 6.15, 21.42], [-4.8, 7.12, 22.33], [-6.42, 8.06, 23.14], [-4.85, 5.65, 23.85], [-6.49, 4.72, 24.73], [-5.55, 1.35, 26.86], [-3.21, 1.73, 7.0], [-1.6, 2.32, 8.04], [-3.2, 3.43, 8.9], [-1.6, 0.97, 9.56], [-3.21, 0.01, 10.44], [-1.6, 3.82, 11.35], [-3.2, 1.45, 11.9], [-1.6, 2.38, 12.81], [-3.2, 3.3, 13.74], [-1.6, 0.92, 14.26], [-3.2, 0.0, 15.19], [-1.6, 3.83, 16.11], [-3.2, 1.45, 16.64], [-1.6, 2.38, 17.56], [-3.2, 3.3, 18.49], [-1.6, 0.92, 19.02], [-3.2, 0.0, 19.94], [-1.6, 3.83, 20.88], [-3.18, 1.43, 21.41], [-1.61, 2.38, 22.33], [-3.23, 3.28, 23.24], [-1.55, 1.05, 23.95], [-3.21, 9.56, 24.84], [-0.49, 5.59, 26.44], [-3.21, 6.48, 7.0], [-1.6, 7.07, 8.04], [-3.2, 8.18, 8.9], [-1.6, 5.72, 9.56], [-3.21, 4.76, 10.44], [-1.6, 8.57, 11.35], [-3.2, 6.2, 11.9], [-1.6, 7.13, 12.81], [-3.2, 8.05, 13.74], [-1.6, 5.68, 14.26], [-3.2, 4.75, 15.19], [-1.6, 8.58, 16.11], [-3.2, 6.2, 16.64], [-1.6, 7.13, 17.56], [-3.2, 8.05, 18.49], [-1.6, 5.68, 19.02], [-3.2, 4.75, 19.94], [-1.6, 8.58, 20.89], [-3.21, 6.19, 21.43], [-1.63, 7.15, 22.33], [-3.23, 8.06, 23.31], [-1.64, 5.68, 23.8], [-3.24, 4.68, 24.76], [-1.54, 8.37, 25.5], [-0.0, 1.73, 7.0], [-8.01, 2.32, 8.04], [-9.61, 3.43, 8.9], [-8.01, 0.97, 9.56], [-0.0, 0.01, 10.44], [-8.01, 3.82, 11.35], [-9.61, 1.45, 11.9], [-8.01, 2.38, 12.81], [0.0, 3.3, 13.74], [-8.01, 0.92, 14.26], [0.0, 0.0, 15.19], [-8.01, 3.83, 16.11], [0.0, 1.45, 16.64], [-8.01, 2.38, 17.56], [0.0, 3.3, 18.49], [-8.01, 0.92, 19.02], [0.0, 0.0, 19.94], [-8.02, 3.84, 20.92], [-0.01, 1.41, 21.48], [-8.03, 2.36, 22.37], [-0.02, 3.33, 23.32], [-8.02, 0.94, 23.93], [-9.63, 9.42, 24.64], [-8.15, 3.9, 25.73], [-0.0, 6.48, 7.0], [-8.01, 7.07, 8.04], [-9.61, 8.18, 8.9], [-8.01, 5.72, 9.56], [-0.0, 4.76, 10.44], [-8.01, 8.57, 11.35], [-9.61, 6.2, 11.9], [-8.01, 7.13, 12.81], [0.0, 8.05, 13.74], [-8.01, 5.68, 14.26], [0.0, 4.75, 15.19], [-8.01, 8.58, 16.11], [0.0, 6.2, 16.64], [-8.01, 7.13, 17.56], [0.0, 8.05, 18.49], [-8.01, 5.68, 19.02], [0.0, 4.75, 19.94], [-8.02, 8.58, 20.84], [-9.63, 6.16, 21.46], [-7.99, 7.12, 22.23], [-9.57, 8.01, 23.23], [-7.96, 5.87, 23.92], [-9.58, 4.91, 24.61], [-8.76, 8.98, 26.38], [-6.32, 2.9, 37.66], [-9.21, 3.85, 37.97], [-9.21, 3.84, 34.81], [-6.32, 2.89, 34.76], [-6.33, 2.88, 31.83], [-9.21, 3.85, 31.68], [-9.15, 4.04, 27.89], [-6.51, 3.07, 29.0], [-2.48, 4.8, 37.66], [-5.36, 5.75, 37.97], [-5.36, 5.74, 34.81], [-2.48, 4.8, 34.76], [-2.46, 4.78, 31.73], [-5.35, 5.75, 31.7], [-5.27, 5.74, 28.45], [-2.48, 4.73, 28.76], [-4.4, 8.6, 37.66], [-7.28, 9.55, 37.97], [-7.28, 9.55, 34.81], [-4.4, 8.6, 34.76], [-4.37, 8.61, 31.72], [-7.28, 9.54, 31.63], [-7.18, 9.71, 27.86], [-4.19, 8.53, 28.72], [-0.55, 1.0, 37.66], [-3.44, 1.95, 37.97], [-3.44, 1.94, 34.81], [-0.55, 0.99, 34.76], [-0.56, 1.0, 31.62], [-3.44, 1.94, 31.64], [-3.8, 1.9, 27.83], [-0.63, 1.21, 28.61], [-8.25, 6.7, 37.66], [-1.51, 7.65, 37.97], [-1.51, 7.64, 34.81], [-8.25, 6.7, 34.76], [-8.25, 6.7, 31.78], [-1.5, 7.64, 31.68], [-1.06, 7.63, 27.48], [-8.07, 6.78, 28.83]], "largest_force_eV_per_A": 0.061}, "notes_on_the_results": {"warnings": ["The Fermi level has reached r²SCAN's own conduction band, whose carriers hold it back, so the barriers are less sure. The edges are read just behind the relaxed atoms.", "A negative barrier's size isn't reliable, since the edges were corrected after the charge had settled, and the k-mesh misses the band's extremum. It means that there is little or no barrier, and that the other is about the gap.", "The joined cell has rearranged, moving an atom of O in SnO₂ by 2.7 Å and an atom of La in LaSe by 1.3 Å, and another search could end elsewhere.", "The crystals have begun to react or mix, and the values include that. These atoms have lost at least half of their shortest bonds to their own crystal, and are bonded to the other: 4 O of SnO₂ (from Sn to La)."]}, "run_times": ["structure search with the learned potential PET-MAD and D3 (184 atoms): 604 s on 16 vCPUs (AMD EPYC).", "r²SCAN+rVV10 potentials and edges of a bulk crystal in our DFT code (6 atoms): 6 s on 16 vCPUs (Intel Xeon).", "HSE06 band edges of a bulk crystal in our DFT code (6 atoms): 5 s on 16 vCPUs (AMD EPYC).", "r²SCAN+rVV10 relaxation of a slab in our DFT code, 3 runs (40 to 184 atoms): 68 to 928 s each on 16 vCPUs (AMD EPYC, Intel Xeon).", "r²SCAN+rVV10 single point of a slab in our DFT code (184 atoms): 487 s on 60 vCPUs (AMD EPYC).", "r²SCAN+rVV10 single point of a slab in our DFT code, 2 runs (40 to 144 atoms): 47 to 161 s each on 16 vCPUs (AMD EPYC, Intel Xeon)."]}